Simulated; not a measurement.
{"formula": "TlTiVO6", "space_group": "P4_2nm", "property": "Bader charges", "method": {"name": "r²SCAN, with Bader's analysis of the density", "program": "our DFT code", "known_error": "In our tests on over 100 crystals, our DFT code's and VASP's mean charges of an element differed by 0.01 e in the median, and by about 0.3 e at most, in perchlorates, where our DFT code's match a calculation with all the electrons."}, "notes": ["A Bader charge is not an oxidation state: in a salt it's usually smaller, and in an alloy it also counts how the atoms share the space.", "Our own script averages the atoms' charges, and gives any maximum of the density on a bond between two like atoms of a non-metal or metalloid to those atoms.", "The values leave out spin–orbit coupling."], "structure": {"cell": {"a": 4.692, "c": 9.23}, "sites": [["Tl", "2a", 0, 0, 0], ["Ti", "2a", 0, 0, 0.3307], ["V", "2a", 0, 0, 0.6695], ["O", "4c", 0.2207, 0.2207, 0.1859], ["O", "4c", 0.175, 0.175, 0.5009], ["O", "4c", 0.2089, 0.2089, 0.801]], "relaxed_in": "r²SCAN", "starting_structure": "a guess, made by putting other elements into a known structure and scaling its cell"}, "values": {"mean_charges_e": {"Tl": 1.72, "Ti": 2.36, "V": 2.4, "O": -1.08}, "mean_basin_volumes_Å3": {"Tl": 14.8, "Ti": 6.9, "V": 6.3, "O": 12.3}}, "ground_state": {"method": "r²SCAN", "program": "our DFT code", "energy_above_hull_meV_per_atom": 132, "magnetic_order": "none"}, "notes_on_the_results": {"notes": ["The remaining notes are on the crystal's structure and ground state.", "At its size, the gap in r²SCAN is typically 20 to 40% too narrow, by our tests, and can be under half the real one."]}, "run_times": {"this_property": ["Our DFT code, r²SCAN single point with Bader charges (18 atoms, 192 k-points): 57 s on 4 vCPUs (Intel Xeon)."]}}